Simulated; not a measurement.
{"formula": "KSr4Sb3O12", "space_group": "Im-3m", "property": "effective masses", "method": {"name": "r²SCAN without spin–orbit coupling or phonons, as the bare bands' conductivity masses, averaged over each edge's carriers at 300 K", "program": "The DFT code and BoltzTraP2 26.3.1", "known_error": "In our tests against HSE06 with spin–orbit coupling, r²SCAN's mean masses were 8% off for the electrons of 12 semiconductors and 13% off for the holes of nine, which were mostly too light."}, "notes": ["The distance to the next band is the least at one k-point, among the states within 0.1 eV of the edge.", "The calculated cell is nearly 4 copies of a smaller one. That folds the bands, so the next band can be the same one, brought from another wavevector.", "The remaining notes are on the crystal's structure and ground state.", "The gap in r²SCAN is typically 20 to 30% too narrow, by our tests."], "structure": {"cell": {"a": 8.286}, "sites": [["K", "2a", 0, 0, 0], ["Sr", "8c", 0.25, 0.25, 0.25], ["Sb", "6b", 0, 0.5, 0.5], ["O", "12d", 0.25, 0, 0.5], ["O", "12e", 0.2762, 0, 0]], "relaxed_in": "r²SCAN", "starting_structure": "a guess, made by putting other elements into a known structure and scaling its cell"}, "values": {"electron_mass_mₑ": 0.41, "electron_density_of_states_mass_mₑ": 0.41, "effective_density_of_conduction_states_at_300_K_per_cm3": 6.5e+18, "distance_to_the_next_conduction_band_eV": 2.52, "hole_mass_mₑ": 2.2, "hole_density_of_states_mass_mₑ": 6.3, "effective_density_of_valence_states_at_300_K_per_cm3": 4e+20, "distance_to_the_next_valence_band_eV": 0.0}, "ground_state": {"method": "r²SCAN", "program": "dft", "energy_above_hull_meV_per_atom": 129, "magnetic_order": "none"}, "notes_on_the_results": {"notes": ["Three bands meet at the valence top, to within 5 meV."]}, "run_times": {"this_property": ["r²SCAN single point with band energies, 2 runs (20 atoms, 32 k-points): 12 s (bands at 16 k-points) and 12 s (bands at 8 k-points) on 4 vCPUs (Intel Xeon).", "r²SCAN single point with band energies, 4 runs (20 atoms, 32 k-points): from 22 s (bands at 88 k-points) to 30 s (bands at 320 k-points) on 16 vCPUs (Intel Xeon), summing to 1.8 min.", "BoltzTraP2, band interpolation and Boltzmann transport (20 atoms, 7 bands, 253 irreducible k-points): 11 s on 4 vCPUs (AMD EPYC).", "Together these used 31 vCPU-minutes."]}}